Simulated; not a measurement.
{"reaction": "NbI5 + (CH3)3CNH2 → Nb((CH3)3CNH)I4 + HI", "what": "Protolysis in the gas: the (CH3)3CNH of (CH3)3CNH2 takes the place of I on Nb, and that leaves with its H.", "about": "One reaction of two uncharged molecules in the gas. The first is a precursor for atomic layer or chemical vapour deposition, a fragment of one or the product of its earlier exchanges, and the other a co-reactant, etchant, by-product or radical that it may meet. Such reactions run where doses overlap, and are only analogues of those on a surface. The reaction was listed by rule, so the same pair may react faster in another way, and its molecules may never have been made. Each is taken as a monomer, though some, such as BH3 and many of Al's, dimerise. Formulas show which atoms are joined, and no multiple bonds.", "method": {"program": "PySCF 2.15.1, in Gaussian basis sets with density fitting. Elements beyond Kr have scalar-relativistic core potentials, and lighter ones no relativity.", "search": "The learned potential OrbMol-v2 searched each molecule's shapes, conformers and spins. It sought the path from random guesses with the bonds half made, and by drawing the free molecules together, and followed each saddle down on both sides. Isomers of one complex are taken to interconvert freely.", "structures": "The lowest few forms of each molecule and the lowest path's saddles were relaxed in ωB97X-D3(BJ), in def2-TZVP with def2-SVP on C and H. So were that path's intermediates, and the reactants' complex and the deepest one where the potential binds them by over 34 kJ/mol, in one whole spin. That functional also gave the harmonic vibrations (by finite differences), the dipoles, the Mayer bond orders and the Hirshfeld charges, whose free atoms are spherical, spin-restricted Hartree–Fock ones.", "energies": "Single points on those structures in def2-TZVPD, with no counterpoise correction. ωB97M-V is the main method, and each molecule has the spin that is lowest in it. Open shells are unrestricted, and so is a singlet saddle, pair's complex or molecule with a partly filled d shell, where ωB97X-D3(BJ) finds that lower. Those states were tested for stability only in that functional, from which the others start. The d⁰ molecules of Cr, Ru and Os were tested too, unless a doubt says otherwise, but are taken as open shells only where all four functionals prefer that by 8 kJ/mol or more, since exact exchange favours it. Other singlet molecules are restricted and untested. r²SCAN has no exact exchange, and usually puts barriers too low. Spin–orbit coupling is left out, but for the levels of free O, OH and halogen atoms, which are from separate first-order PBE0 runs in our DFT code.", "thermal_terms": "Ideal gases at 1 bar, of rigid rotors with unscaled harmonic vibrations, each in one conformer. The entropy of modes under about 100 cm⁻¹ is damped by Grimme's formula. All the methods share these terms.", "rates": "Transition-state theory from the free reactants over each saddle, with Eckart's tunnelling. That is in series with their meeting, as hard spheres 5 Å across, and with the products' parting, by detailed balance with such a meeting (or for a single product, with its falling apart at kT/h). They're forward rates, in the limit of high pressure, with any complex in a steady state. An error of 10 kJ/mol changes one eightfold at 300 °C. The shared entropies' error can be tenfold too, and isn't in the spread."}, "known_errors": ["Against measurements on small molecules, ωB97M-V missed three of our five marks. Its reaction enthalpies are off by 7 kJ/mol on average (8%) in 27 cases with no transition metal, which passed, and by 20 (24%) in 14 with one, which missed. Its 16 rates of abstraction are off threefold on average, which passed. Its 12 other rates are off twentyfold, and their changes between like cases by 106%, which missed. The worst are its only two of transition metals: Ti(NMe2)4 with NH3 is ten million times too slow, for no known reason, and Fe(CO)4 with H2, which changes spin, 20,000 times too fast. Its 20 activation energies are off by 7 kJ/mol (42%), which missed. In that order CCSD(T), which lacks that Ti case, is off by 6%, 16%, elevenfold, eightfold and 21%. Four more cases have no calculated rate. Nearly all the rates are of silanes and germanes, and none is of Mo, W, Ru, Rh or Ir, nor of an exchange between centres, a silylation, an addition to an oxo or a transfer of O.", "In 47 random cases with a rate, most of them small, a separate search from other random starts gave one over ten times higher in 1 (2%), by 300,000 times, and over ten times lower in 2.", "DFT refines only the potential's lowest saddle for a stage, unless that fails. "], "molecules": {"NbI5": {"spin": "singlet", "reacting_bonds": ["Nb–I 2.60 Å, order 1.27"], "charges_e": ["Nb +0.46"], "dipole_D": 0.14, "symmetry_number": 6}, "(CH3)3CNH2": {"spin": "singlet", "reacting_bonds": ["H–N 1.02 Å, order 0.99"], "dipole_D": 1.29, "symmetry_number": 1}, "Nb((CH3)3CNH)I4": {"spin": "singlet", "reacting_bonds": ["Nb–N 1.88 Å, order 1.37"], "charges_e": ["Nb +0.56"], "dipole_D": 4.88, "symmetry_number": 1}, "HI": {"spin": "singlet", "reacting_bonds": ["H–I 1.61 Å, order 0.99"], "dipole_D": 0.51, "symmetry_number": 1}}, "reaction_enthalpy_at_298_K_kJ_mol": {"ωB97M-V": -13.3, "PW6B95-D3(BJ)": 8.0, "PBE0-D3(BJ)": 4.7, "r²SCAN-D4": 6.3, "range": "21.3 kJ/mol, 264% of their mean size", "signs": "differ"}, "of_which_zero_point_kJ_mol": -14.7, "reaction_entropy_at_298_K_J_mol_K": -26.5, "ωB97M-V_reaction_free_energy_at_1_bar_kJ_mol": {"100 °C": -3.0, "200 °C": 0.0, "300 °C": 3.0, "400 °C": 5.8}, "paths": [{"whole_spin": "singlet", "tries": 192, "path": "The lowest found. A lower one may exist.", "stages": [{"no_saddle_in_DFT": "The potential has one between the reactants' complex and an intermediate that of the reacting bonds has only the old H–N and the new Nb–N. DFT converged one from it, but its descents didn't reach those minima.", "electronic_energy_of_the_potentials_saddle_over_the_free_reactants_kJ_mol": {"ωB97M-V": 12.8, "PW6B95-D3(BJ)": 9.7, "PBE0-D3(BJ)": 4.8, "r²SCAN-D4": 2.7, "range": "10.1 kJ/mol, of values near zero", "signs": "agree"}}, {"saddle_between": "an intermediate that of the reacting bonds has only the old H–N and the new Nb–N and the products' complex, by descents on the potential, whose saddle is like this one", "imaginary_mode_cm-1": "895i", "enthalpy_over_the_free_reactants_at_298_K_kJ_mol": {"ωB97M-V": 24.8, "PW6B95-D3(BJ)": 27.9, "PBE0-D3(BJ)": 16.4, "r²SCAN-D4": 16.8, "range": "11.5 kJ/mol, 54% of their mean size", "signs": "agree"}, "of_which_zero_point_kJ_mol": -11.4, "entropy_at_298_K_J_mol_K": -186.6, "parting": ["Nb–I 4.29 Å, order 0.10", "H–N 1.39 Å, order 0.26"], "forming": ["Nb–N 2.02 Å, order 0.93", "H–I 1.82 Å, order 0.73"], "charge_on_the_first_reactants_atoms_e": -0.1, "structure_Å": "Nb 0.00 0.00 0.00; I 0.53 -0.72 -2.53; I -0.43 1.30 2.24; I 2.56 0.58 0.23; I -4.14 0.04 1.11; I -0.57 -2.33 0.84; C -2.64 3.14 -0.35; H -3.68 2.77 -0.35; H -2.28 3.13 0.69; H -2.64 4.18 -0.71; C -1.75 2.30 -1.26; C -2.34 2.22 -2.67; H -3.35 1.78 -2.64; H -1.70 1.62 -3.33; H -2.42 3.23 -3.10; C -0.34 2.90 -1.31; H -0.39 3.93 -1.70; H 0.11 2.97 -0.30; H 0.33 2.32 -1.96; N -1.67 0.88 -0.73; H -2.02 0.25 -1.45; H -2.70 0.61 0.16"}], "lowest_complexes_found": [{"what": "the reactants' complex", "enthalpy_over_the_free_reactants_at_298_K_kJ_mol": {"ωB97M-V": -101.8, "PW6B95-D3(BJ)": -103.2, "PBE0-D3(BJ)": -99.6, "r²SCAN-D4": -86.7, "range": "16.5 kJ/mol, 17% of their mean size", "signs": "agree"}, "entropy_at_298_K_J_mol_K": -190.7, "parting": ["Nb–I 2.71 Å, order 1.18", "H–N 1.02 Å, order 0.94"], "forming": ["Nb–N 2.40 Å, order 0.39", "H–I 2.94 Å, order 0.00"], "charge_on_the_first_reactants_atoms_e": -0.15}]}], "rates": {"°C": [100, 200, 300, 400], "log10_rate_constant_cm3_per_molecule_and_s": {"ωB97M-V": [-19.5, -18.8, -18.3, -17.9], "PW6B95-D3(BJ)": [-20.0, -19.1, -18.6, -18.1], "PBE0-D3(BJ)": [-18.3, -17.9, -17.5, -17.2], "r²SCAN-D4": [-18.4, -17.9, -17.6, -17.3], "range": [1.7, 1.2, 1.1, 0.9]}, "ωB97M-V_log10_chance_per_collision": [-10.0, -9.3, -8.8, -8.5], "ωB97M-V_limited_at_300_°C_by": "a saddle", "ωB97M-V_tunnelling_factor_at_the_highest_saddle": [1.7, 1.4, 1.3, 1.2]}, "doubts": ["Some of these results are doubtful; see the notes after them."], "notes_on_the_results": {"doubts": ["A stage of the singlet path has no saddle in DFT, and its rate takes that stage to be no bottleneck."]}, "run_times": ["search over shapes, conformers and spins, with the learned potential OrbMol-v2, 4 runs (2 to 20 atoms): 7 to 68 s each on 4 vCPUs (AMD EPYC, Intel Xeon).", "ωB97X-D3(BJ) relaxations and vibrations, and single points in four functionals, in PySCF (6 atoms): 2,190 s on 8 vCPUs (AMD EPYC).", "ωB97X-D3(BJ) relaxations and vibrations, and single points in four functionals, in PySCF, 2 runs (2 to 16 atoms): 11 to 340 s each on 4 vCPUs (AMD EPYC).", "ωB97X-D3(BJ) relaxations and vibrations, and single points in four functionals, in PySCF (20 atoms): 5,189 s on 16 vCPUs (AMD EPYC).", "search for a reaction's path, with the learned potential OrbMol-v2, 2 runs (22 atoms): 909 to 1,064 s each on 16 vCPUs (AMD EPYC).", "a saddle search in PySCF, with no result as it passed its time limit: 60,004 s on 16 vCPUs (AMD EPYC).", "ωB97X-D3(BJ) saddle search and vibrations, and single points in four functionals, in PySCF (22 atoms): 29,297 s on 32 vCPUs (Intel Xeon).", "ωB97X-D3(BJ) saddle search and vibrations, and single points in four functionals, in PySCF (22 atoms): 4,325 s on 16 vCPUs (AMD EPYC).", "ωB97X-D3(BJ) relaxation of a complex, its vibrations, and single points in four functionals, in PySCF (22 atoms): 6,874 s on 16 vCPUs (AMD EPYC).", "ωB97X-D3(BJ) relaxation of a complex, in PySCF (22 atoms): 8,760 s on 16 vCPUs (AMD EPYC)."]}